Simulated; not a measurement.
{"title": "Diffusion of Au through θ-TaN, as an interstitial", "series": ["Au in conducting nitrides, between the sites", "Guests in θ-TaN, between the sites"], "method": "Plane-wave PAW DFT in our DFT code, in a neutral periodic cell of the ideal crystal, of fixed size, at 0 K, with no zero-point energy or spin–orbit coupling. The learned potential PET-OMat-S 1.0 proposed starting structures, and gives none of the values. r²SCAN relaxed them with quicker settings: a 2×2×2 k-mesh, a smearing of 0.2 eV, coarser grids, larger cores for a host's late metals, and plane waves that fade out around 390 eV. r²SCAN's energies are single points at those structures, on a 6×6×6 mesh (interpolated from a coarser one) with that cutoff at 510 eV and a search for lower electronic and magnetic states, and are extrapolated from a smearing of 0.1 eV to none. PBEsol, RPBE and optB86b-vdW gave single points on the coarse mesh, with spin only where r²SCAN has moments and with those structures stretched to each one's own lattice, and take r²SCAN's correction for the mesh. Tantalum has 13 valence electrons.", "search": "Since a low form had been set aside, a wider search let a displaced atom go about 5.7 Å from the guest, in place of 4.7. That one isn't kept. In the one that is, the potential found 16 forms and tried 130 paths between them. Over all the searches, r²SCAN made 65 relaxations, screened the saddles that could matter by single points, and made 58 climbing-image elastic bands, from bent starts. No saddle's vibrations were calculated. The search lets the guest push out a host atom that stays near, but adds no other defect to the ideal crystal. This is diffusion through the perfect lattice, while in a real film grain boundaries are often much faster.", "definitions": "The migration barrier is the highest saddle of the lowest path found on which the guest can travel without end, over the defect's lowest form. The highest saddle over the guest's own element is the solution energy plus the barrier. The guest comes from face-centred cubic Au. A relaxation volume is by how much the defect would swell the crystal at a fixed shape (which the bulk modulus also assumes), and directions are on the conventional cell's three axes.", "known_errors": "Interstitials' barriers in compounds haven't been checked against measurements. In tests, a final mesh 1.6 times as dense moved 9 barriers by 0.01 eV on average (0.4% of their size, and 0.03 eV at most), and 21 vacancies' formation energies by 0.03 eV on average (1.4% of their size, and 0.13 eV at most). Cells of twice the size moved 14 barriers by 0.09 eV on average (3.0% of their size, and 0.39 eV at most), and 12 vacancies' formation energies by 0.07 eV on average (2.3% of their size, and 0.29 eV at most). VASP in our DFT code's place moved 7 barriers by 0.01 eV on average (0.3% of their size, and 0.02 eV at most), and 4 vacancies' formation energies by 0.01 eV on average (0.3% of their size, and 0.02 eV at most). The search can miss a lower path or form. Of 53 routes that a test searched again, twice as hard and with other potentials, 4 ended with a saddle or a resting form over 0.1 eV lower, and 2 with one that much higher, by up to 23% of the barrier. ", "host": {"name": "θ-TaN", "structure": "WC type", "space_group": "P-6m2 (187)", "r²SCAN lattice constants, Å": [2.936, 2.936, 2.885], "r²SCAN bulk modulus, GPa": 357, "supercell": "128 sites, at least 11.54 Å from their images", "formation energy, eV per atom": {"r²SCAN": -1.33, "PBEsol": -1.33, "RPBE": -0.94, "optB86b-vdW": -1.33}, "r²SCAN mean Bader charges, e": {"Ta": 1.66, "N": -1.66}, "r²SCAN chemical potentials, in eV from the pure elements'": {"Ta-rich": {"Ta": 0.0, "N": -2.65}, "N-rich": {"Ta": -2.65, "N": 0.0}}}, "values": {"migration barrier, eV": {"r²SCAN": 2.86, "PBEsol": 2.7, "RPBE": 2.59, "optB86b-vdW": 2.76}, "solution energy, eV": {"r²SCAN": 14.07, "PBEsol": 13.77, "RPBE": 13.11, "optB86b-vdW": 13.59}, "highest saddle over the guest's own element, eV": {"r²SCAN": 16.94, "PBEsol": 16.47, "RPBE": 15.7, "optB86b-vdW": 16.34}, "directions": "That barrier is for travel within the (0 0 1) plane or any equivalent.", "migration barrier in all three dimensions (an upper bound), eV": {"r²SCAN": 4.77, "PBEsol": 4.64, "RPBE": 4.56, "optB86b-vdW": 4.67}, "with the guest never resting on a host atom's site": {"lowest such form over the lowest of all, eV": {"r²SCAN": 1.99, "PBEsol": 1.81, "RPBE": 1.97, "optB86b-vdW": 1.92}, "migration barrier from that form, eV": {"r²SCAN": 2.09, "PBEsol": 1.98, "RPBE": 1.8, "optB86b-vdW": 1.91}}, "agreement": "r²SCAN, PBEsol, RPBE and optB86b-vdW put the migration barrier from 2.59 to 2.86 eV, a spread of 9% of r²SCAN's value."}, "rates": {"about": "Each is log₁₀ of a rate in s⁻¹, as ν exp(−E/kT) with that functional's energy. ν is 3.6 THz, the frequency in a sine-shaped well of the limiting hop's r²SCAN height, length and mass. That leaves out the entropy and the number of equivalent hops, which can add two or more decades, and an error of 0.1 eV is 0.75 decades at 400 °C.", "one interstitial's passages over the highest saddle": {"100 °C": {"r²SCAN": -26.1, "PBEsol": -23.9, "RPBE": -22.5, "optB86b-vdW": -24.7}, "400 °C": {"r²SCAN": -8.9, "PBEsol": -7.6, "RPBE": -6.9, "optB86b-vdW": -8.1}, "800 °C": {"r²SCAN": -0.9, "PBEsol": -0.1, "RPBE": 0.4, "optB86b-vdW": -0.4}}}, "the lowest form, in r²SCAN": {"form": "The guest is on a site of N, 0.06 Å from its centre. An atom of N (2.0 Å from the guest) lies off the sites, 1.89 Å from an atom of Ta.", "guest's nearest atoms' distances, Å": {"N": [2.04], "Ta": [2.42, 2.43, 2.43, 2.44, 2.49, 2.49]}, "guest's Bader charge, e": -0.93, "guest's Bader volume, Å³": 15.9, "guest's moment, μB": 0.09, "relaxation volume, Å³": 28.6, "atoms around the guest (x y z from it, Å)": "N 1.31 -0.76 -1.37; Ta -1.61 0.93 1.55; Ta -0.07 -1.86 1.56; Ta 1.58 0.99 1.57; Ta -1.64 0.94 -1.54; Ta 1.60 1.10 -1.56; Ta -0.16 -1.94 -1.56; N -0.05 0.03 2.96; N -1.56 2.59 0.00; N 1.49 2.63 0.01; N -3.02 0.05 0.00; N 3.02 0.11 0.11; N 1.41 -2.68 0.11; N -1.54 -2.61 0.01; N -0.17 0.09 -3.05"}, "the highest saddle, in r²SCAN": {"on a hop in which": "the guest moves 1.09 Å and an atom of Ta moves 0.91 Å", "guest's nearest atoms' distances, Å": {"N": [1.98, 1.99], "Ta": [2.38, 2.39, 2.52, 2.53]}, "guest's Bader charge, e": -0.33, "guest's Bader volume, Å³": 14.8, "guest's moment, μB": 0.0, "relaxation volume, Å³": 31.5, "atoms around the guest (x y z from it, Å)": "N 1.89 -0.10 0.60; N -1.89 -0.09 0.60; Ta -0.02 1.08 2.12; Ta -0.01 1.18 -2.08; Ta 1.59 -1.72 -0.93; Ta -1.60 -1.72 -0.93; N -0.01 -2.57 0.54; N -0.01 2.77 0.69; N -1.69 -0.06 -2.38; N 1.67 -0.06 -2.39; Ta 1.50 -1.64 1.99; Ta -1.52 -1.64 1.98; Ta 2.96 0.90 -0.92; Ta -2.97 0.91 -0.92; N -0.01 -2.51 -2.35"}, "path": {"about": "Energies here are r²SCAN's with the quicker settings, over form A, which is the lowest with the final ones. These hops can be repeated without end, and each round advances the guest by 2.54 Å along [1 -1 0] on average.", "forms": {"A": {"energy, eV": 0.0, "form": "The guest is on a site of N, 0.06 Å from its centre. An atom of N (2.0 Å from the guest) lies off the sites, 1.89 Å from an atom of Ta."}, "B": {"energy, eV": 1.84, "form": "The guest is on a site of Ta, 0.58 Å from its centre. Empty or shared site: Ta (3.5 Å from the guest). An atom of Ta (2.3 Å from the guest) lies off the sites, 2.0 Å from an atom of N. An atom of Ta (4.6 Å from the guest) lies off the sites, 1.92 Å from an atom of N."}, "C": {"energy, eV": 2.43, "form": "The guest lies off the sites, 1.46 Å from the nearest. Empty or shared site: Ta (1.5 Å from the guest). An atom of Ta (2.4 Å from the guest) lies off the sites, 1.89 Å from an atom of N."}, "D": {"energy, eV": 2.01, "form": "The guest lies off the sites, 1.41 Å from the nearest."}}, "hops": [{"from": "B", "to": "C", "in which": "the guest moves 1.09 Å and an atom of Ta moves 0.91 Å", "top, eV": 2.88}, {"from": "C", "to": "D", "in which": "an atom of Ta moves 0.6 Å", "top, eV": 2.53}, {"from": "D", "to": "D", "in which": "an atom of N moves 0.79 Å and the guest moves 0.77 Å", "top, eV": 2.36}, {"from": "D", "to": "C", "in which": "an atom of Ta moves 0.6 Å", "top, eV": 2.53}, {"from": "C", "to": "B", "in which": "the guest moves 1.09 Å and an atom of Ta moves 0.91 Å", "top, eV": 2.88}]}, "run_times": ["r²SCAN relaxation of the perfect supercell, in our DFT code (128 atoms): 56 s on 16 vCPUs (AMD EPYC).", "r²SCAN single points at the full cutoff, on the fine mesh with a search for lower electronic states, and on the coarse mesh, in our DFT code (128 atoms): 532 s on 16 vCPUs (AMD EPYC).", "single points in PBEsol, RPBE, optB86b-vdW, in our DFT code (128 atoms): 117 s on 8 vCPUs (AMD EPYC).", "relaxations of a reference crystal or molecule in each functional, in our DFT code, 8 runs (1 to 2 atoms): 5 to 23 s each on 8 vCPUs (AMD EPYC, Intel Xeon).", "a search for forms and paths with the learned potential PET-OMat-S 1.0, which only proposes structures, 2 runs (129 atoms): 3,027 to 3,220 s each on 8 vCPUs (AMD EPYC).", "a stretch of the search for the lowest path, which is many r²SCAN relaxations and elastic bands, in our DFT code, 12 runs (129 atoms): 1,157 to 4,048 s each on 16 vCPUs (AMD EPYC, AMD EPYC 9755, Intel Xeon).", "a stretch of the search for the lowest path, which is many r²SCAN relaxations and elastic bands, in our DFT code (129 atoms): 560 s on one H100.", "r²SCAN single points at the full cutoff, on the fine mesh with a search for lower electronic states, and on the coarse mesh, in our DFT code, 5 runs (129 atoms): 37 to 67 s each on one H100.", "single points in PBEsol, RPBE, optB86b-vdW, in our DFT code (129 atoms): 70 s on one H100."]}